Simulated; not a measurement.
{"formula": "Ca3Cu7Ge4", "space_group": "Imm2", "property": "plasma frequency and Fermi velocity", "method": {"name": "r²SCAN", "program": "The DFT code and BoltzTraP2 26.3.1", "known_error": "In our tests on 28 metals, its plasma frequencies missed the measured ones by 13% in the median and were mostly too high, most of all in the magnets Fe and FeSn, at 1.7 and 2.6 times the measured."}, "notes": ["BoltzTraP2 interpolated the bands from 1106 irreducible k-points. The sums over the Fermi surface are at 300 K, without spin–orbit coupling. The plasma frequency is Drude's, unscreened. All electrons are taken to have one mean free path λ, which isn't calculated. Correlations that make electrons heavier are left out."], "values": {"plasma_frequency_eV": 3.43, "rms_fermi_velocity_1e5_m_per_s": 5.13, "resistivity_times_mean_free_path_1e-16_ohm_m2": 23.5, "lowest_plasma_frequency_eV": 2.25, "highest_plasma_frequency_eV": 4.75, "resistivity_times_mean_free_path_along_best_axis_1e-16_ohm_m2": 13.5, "resistivity_times_mean_free_path_along_worst_axis_1e-16_ohm_m2": 47.9}, "structure": {"cell": {"a": 4.18, "b": 12.51, "c": 8.886}, "sites": [["Ca", "2a", 0, 0, 0], ["Ca", "4d", 0, 0.2982, 0.0032], ["Cu", "2a", 0, 0, 0.4892], ["Cu", "2b", 0, 0.5, 0.1764], ["Cu", "2b", 0, 0.5, 0.8177], ["Cu", "4d", 0, 0.1105, 0.7215], ["Cu", "4d", 0, 0.3497, 0.6339], ["Ge", "4d", 0, 0.135, 0.2782], ["Ge", "4d", 0, 0.3392, 0.3525]], "relaxed_in": "r²SCAN", "starting_structure": "a guess, made by putting other elements into another crystal's structure, and relaxing or resizing it with learned potentials"}, "ground_state": {"method": "r²SCAN", "program": "dft", "energy_above_hull_meV_per_atom": 62, "magnetic_order": "none"}, "notes_on_the_results": {"notes": ["The plasma frequency is 4.75 eV along a, 2.78 along c and 2.25 along b, with a root mean square of 3.43. On their own k-mesh, these sums have 0.28 states per eV and atom at the Fermi level.", "The resistivity times λ is 13.5 × 10⁻¹⁶ Ω m² along a, 30.4 along c and 47.9 along b, with a harmonic mean of 23.5."]}, "run_times": {"this_property": ["r²SCAN single point with band energies, 8 runs (14 atoms, 288 k-points): from 23 s (bands at 188 k-points) to 88 s (bands at 553 k-points) on 16 vCPUs, summing to 7.0 min.", "BoltzTraP2, band interpolation and Boltzmann transport, 4 runs (14 atoms): from 3 s (6 bands, 64 irreducible k-points) to 7 s (7 bands, 1,106 irreducible k-points) on 4 vCPUs (AMD EPYC), summing to 19 s.", "Together these used 1.9 vCPU-hours."]}}